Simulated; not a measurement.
{"formula": "BaHfCl6", "space_group": "C2/c", "property": "effective masses", "method": {"name": "r²SCAN+rVV10 without spin–orbit coupling or phonons, as the bare bands' conductivity masses, averaged over each edge's carriers at 300 K", "program": "The DFT code and BoltzTraP2 26.3.1"}, "notes": ["A carrier's mass is the harmonic mean over directions.", "The distance to the next band is the least at one k-point, among the states within 0.1 eV of the edge.", "Coordinates of k are in the reciprocal axes of the conventional cell.", "The remaining notes are on the crystal's structure and ground state.", "The gap of a halide in r²SCAN+rVV10 is typically 25 to 35% too narrow, by our tests."], "caution": "Some of these results are doubtful; see the notes after them.", "values": {"electron_mass_mₑ": 3.4, "electron_masses_by_direction_mₑ": {"at 2° from c": 1.8, "along b": 3.3, "at 2° from the normal to the bc plane": 48}, "electron_density_of_states_mass_mₑ": 5.7, "effective_density_of_conduction_states_at_300_K_per_cm3": 3.4e+20, "conduction_bottom_at": "zone-boundary point k = (1, 0, 0)", "distance_to_the_next_conduction_band_eV": 0.1, "hole_mass_mₑ": 6.9, "hole_masses_by_direction_mₑ": {"at 19° from [101]": 4.7, "at 15° from [10−1]": 6.4, "along b": 16}, "hole_density_of_states_mass_mₑ": 7.6, "effective_density_of_valence_states_at_300_K_per_cm3": 5.3e+20, "valence_top_at": "near k = (0, 0.25, 0)", "distance_to_the_next_valence_band_eV": 0.0}, "structure": {"cell": {"a": 9.969, "b": 8.488, "c": 10.71, "beta": 92.08}, "sites": [["Ba", "4e", 0, 0.5247, 0.25], ["Hf", "4c", 0.25, 0.25, 0], ["Cl", "8f", 0.028, 0.1754, 0.9199], ["Cl", "8f", 0.1836, 0.2149, 0.2176], ["Cl", "8f", 0.18, 0.4723, 0.5015]], "relaxed_in": "r²SCAN+rVV10", "starting_structure": "a guess, made by putting other elements into another crystal's structure, and relaxing or resizing it with learned potentials"}, "ground_state": {"method": "r²SCAN+rVV10", "program": "dft", "energy_above_hull_meV_per_atom": 0, "magnetic_order": "none"}, "notes_on_the_results": {"on_the_method": {"known_error": "We have no test on bands as narrow as its electrons' and holes', whose masses depend strongly on the functional, and whose real carriers often hop as small polarons."}}, "run_times": {"this_property": ["r²SCAN+rVV10 single point with band energies, 5 runs (16 atoms, 24 k-points): from 9 s (bands at 42 k-points) to 25 s (bands at 320 k-points) on 16 vCPUs (AMD EPYC), summing to 99 s.", "r²SCAN+rVV10 single point with band energies, 2 runs (16 atoms, 24 k-points): 12 s (bands at 1 k-point) and 16 s (bands at 5 k-points) on 4 vCPUs (Intel Xeon).", "BoltzTraP2, band interpolation and Boltzmann transport (16 atoms, 13 bands, 513 irreducible k-points): 22 s on 4 vCPUs (AMD EPYC).", "Together these used 30 vCPU-minutes."]}}